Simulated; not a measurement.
{"formula": "Fr2GeP2", "space_group": "Ibam", "property": "orbital make-up of the electronic states", "method": {"name": "r²SCAN+rVV10, with Löwdin's projections of the states", "program": "our DFT code", "known_error": "In our tests on 61 crystals, our DFT code and VASP agreed within 0.05 eV on a centre and 1 point on a share nine times in ten, but another choice of orbitals often changes a share by 10 to 60% of itself, and typically moves a centre by 0.1 eV, or by 0.3 for an early metal's d and 0.7 for a metal's p."}, "notes": ["Our DFT code projects the states on free atoms' orbitals, made orthogonal by Löwdin's method, and our own script averages over energy, so counts and shares are approximate.", "A shell's centre is the mean energy of the middle 80% of its filled states, over all its element's atoms, and its marks are the means around their 10% and 90% points. Its count includes its share of the bonds, so a formally empty shell has one too.", "Energies are from the valence-band top, and states are counted down to −17 eV. A shell may have gaps between its marks, so its centre is a mean and needn't be a level. Weight in a distant band can pull a mark far out, and the centre too.", "The shares of the highest filled and the lowest empty state are means over any states that are degenerate with them. Those within 0.3 eV can differ, since a flatter band nearby can outweigh that state.", "The rest of the states lies in shells that aren't named, such as most elements' outer s, or in no orbital, as between the atoms. At the lowest empty state it is so large that the named shells are a poor description. Most metals' empty p shells aren't projected on, so their neighbours' counts and shares take in part of that weight.", "The values leave out spin–orbit coupling.", "The remaining notes are on the crystal's structure and ground state.", "Nearly all the compounds of Fr from which the hull is built are copies of like elements' compounds, so a missing competing phase is likelier than usual.", "The gap in r²SCAN+rVV10 is typically 20 to 30% too narrow, by our tests."], "values": {"filled_shells": {"Ge 4s": {"electrons_per_atom": 1.3, "centre_eV": -9.34, "lower_mark_eV": -12.9, "upper_mark_eV": -5.5}, "Ge 4p": {"electrons_per_atom": 2.5, "centre_eV": null, "lower_mark_eV": null, "upper_mark_eV": -1.7}, "P 3p": {"electrons_per_atom": 4.1, "centre_eV": -1.93, "lower_mark_eV": -5.8, "upper_mark_eV": -0.5}}, "shares_within_0.3_eV_of_the_valence_band_top_percent": {"P 3p": 95, "the rest": 5}, "shares_within_0.3_eV_of_the_conduction_band_bottom_percent": {"P 3p": 36, "Ge 4s": 21, "Ge 4p": 4, "the rest": 39}, "shares_of_the_highest_filled_state_percent": {"P 3p": 97, "the rest": 3}, "shares_of_the_lowest_empty_state_percent": {"P 3p": 34, "Ge 4s": 20, "Ge 4p": 2, "the rest": 44}}, "structure": {"cell": {"a": 7.554, "b": 14.504, "c": 6.4}, "sites": [["Fr", "8j", 0.1659, 0.3503, 0], ["Ge", "4a", 0, 0, 0.25], ["P", "8j", 0.1566, 0.0879, 0]], "relaxed_in": "r²SCAN+rVV10", "starting_structure": "a guess, made by putting other elements into another crystal's structure, with its cell estimated from like compounds, by learned potentials and a fit to DFT's volumes"}, "ground_state": {"method": "r²SCAN+rVV10", "program": "our DFT code", "energy_above_hull_meV_per_atom": 0, "magnetic_order": "none"}, "notes_on_the_results": {"notes": ["Part of Ge 4p lies far down, among the s bands, which pull its lower mark down to −10.6 eV, and can pull its centre too, which comes out at −5.02 eV, so neither is given as a value."]}, "run_times": {"this_property": ["Our DFT code, r²SCAN+rVV10 single point with density of states (10 atoms, 5×5×5 k-mesh, 10×10×10 k-mesh for the density of states): 31 s on 16 vCPUs (AMD EPYC)."]}}